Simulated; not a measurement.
{"series": "Diffusion of P along the Σ5 (310)[001] symmetric tilt boundary of metals", "what_changes": "the host", "about": "These values are gathered from the members' own records, and the series may have further members that aren't given here. A pair of members is compared in the methods that have both. The methods disagree on it if two put it in opposite orders, each by more than any stated margin, and it's otherwise too close to tell if one is within that margin. Signs are counted likewise. A percentage is null where the mean size is within the margin. Agreement between methods doesn't show that they're right.", "quantities": [{"quantity": "activation energy in the easiest direction, in eV", "methods_and_checks": [{"for": ["Al (fcc)", "Cu (fcc)", "Mo (bcc)", "Rh (fcc)", "W (bcc)", "Ir (fcc)"], "about": "r²SCAN forms and saddles in the DFT code, from a learned potential's search, with the other methods as single points on those structures, scaled to their own lattices. They're at 0 K, with one defect in a small periodic cell. Each activation energy counts from the lowest state in its own cell, so a boundary that binds the mover can have a higher one than the crystal and still carry more. H, B, C, N and O were made to travel only as interstitials. This sort missed its lab check, of activation energies in metals. Differences between guests in one metal were off by 0.41 eV, or 148% of their measured size. Differences between metals' self-diffusion were off by 0.50 eV, or 54% of their measured size. Most guests' measurements are of the triple product, which includes segregation, and were compared with the route's top over the guest in the perfect crystal. The median of three of our higher-energy boundaries stood for a polycrystal. Each was taken in its easiest direction, though a real polycrystal needs the harder ones too."}, {"for": ["Co (fcc)", "Ni (fcc)"], "about": "Each activation energy counts from the lowest state in its own cell, so a boundary that binds the mover can have a higher one than the crystal and still carry more. H, B, C, N and O were made to travel only as interstitials. This sort missed its lab check, of activation energies in metals. Differences between guests in one metal were off by 0.41 eV, or 148% of their measured size. Differences between metals' self-diffusion were off by 0.50 eV, or 54% of their measured size. Most guests' measurements are of the triple product, which includes segregation, and were compared with the route's top over the guest in the perfect crystal. The median of three of our higher-energy boundaries stood for a polycrystal. Each was taken in its easiest direction, though a real polycrystal needs the harder ones too."}], "members": [{"member": "Al (fcc)", "r²SCAN": 0.51, "PBEsol": 0.34, "RPBE": 0.33}, {"member": "Co (fcc)"}, {"member": "Ni (fcc)"}, {"member": "Cu (fcc)", "r²SCAN": 0.63, "PBEsol": 0.59, "RPBE": 0.52}, {"member": "Mo (bcc)", "r²SCAN": 1.83, "PBEsol": 1.66, "RPBE": 1.63}, {"member": "Rh (fcc)", "r²SCAN": 1.36, "PBEsol": 1.53, "RPBE": 1.3}, {"member": "W (bcc)", "r²SCAN": 2.54, "PBEsol": 2.28, "RPBE": 2.23}, {"member": "Ir (fcc)", "r²SCAN": 1.61, "PBEsol": 1.77, "RPBE": 1.49}]}, {"quantity": "segregation energy of the lowest state, in eV (negative where it's bound)", "methods_and_checks": [{"for": ["Al (fcc)", "Cu (fcc)", "Mo (bcc)", "Rh (fcc)", "W (bcc)", "Ir (fcc)"], "about": "r²SCAN forms and saddles in the DFT code, from a learned potential's search, with the other methods as single points on those structures, scaled to their own lattices. They're at 0 K, with one defect in a small periodic cell. Each activation energy counts from the lowest state in its own cell, so a boundary that binds the mover can have a higher one than the crystal and still carry more. H, B, C, N and O were made to travel only as interstitials. This sort missed its lab check, of activation energies in metals. Differences between guests in one metal were off by 0.41 eV, or 148% of their measured size. Differences between metals' self-diffusion were off by 0.50 eV, or 54% of their measured size. Most guests' measurements are of the triple product, which includes segregation, and were compared with the route's top over the guest in the perfect crystal. The median of three of our higher-energy boundaries stood for a polycrystal. Each was taken in its easiest direction, though a real polycrystal needs the harder ones too."}, {"for": ["Co (fcc)", "Ni (fcc)"], "about": "Each activation energy counts from the lowest state in its own cell, so a boundary that binds the mover can have a higher one than the crystal and still carry more. H, B, C, N and O were made to travel only as interstitials. This sort missed its lab check, of activation energies in metals. Differences between guests in one metal were off by 0.41 eV, or 148% of their measured size. Differences between metals' self-diffusion were off by 0.50 eV, or 54% of their measured size. Most guests' measurements are of the triple product, which includes segregation, and were compared with the route's top over the guest in the perfect crystal. The median of three of our higher-energy boundaries stood for a polycrystal. Each was taken in its easiest direction, though a real polycrystal needs the harder ones too."}], "members": [{"member": "Al (fcc)", "r²SCAN": -0.57, "PBEsol": -0.41, "RPBE": -0.43}, {"member": "Co (fcc)"}, {"member": "Ni (fcc)"}, {"member": "Cu (fcc)", "r²SCAN": -0.77, "PBEsol": -0.7, "RPBE": -0.65}, {"member": "Mo (bcc)", "r²SCAN": -1.61, "PBEsol": -1.46, "RPBE": -1.56}, {"member": "Rh (fcc)", "r²SCAN": -1.8, "PBEsol": -1.75, "RPBE": -1.74}, {"member": "W (bcc)", "r²SCAN": -2.84, "PBEsol": -2.54, "RPBE": -2.57}, {"member": "Ir (fcc)", "r²SCAN": -2.36, "PBEsol": -2.26, "RPBE": -2.15}]}, {"quantity": "activation energy in the easiest direction less the perfect crystal's, in eV", "methods_and_checks": [{"for": ["Al (fcc)", "Cu (fcc)", "Mo (bcc)", "Rh (fcc)", "W (bcc)", "Ir (fcc)"], "about": "r²SCAN forms and saddles in the DFT code, from a learned potential's search, with the other methods as single points on those structures, scaled to their own lattices. They're at 0 K, with one defect in a small periodic cell. Each activation energy counts from the lowest state in its own cell, so a boundary that binds the mover can have a higher one than the crystal and still carry more. H, B, C, N and O were made to travel only as interstitials. This sort missed its lab check, of activation energies in metals. Differences between guests in one metal were off by 0.41 eV, or 148% of their measured size. Differences between metals' self-diffusion were off by 0.50 eV, or 54% of their measured size. Most guests' measurements are of the triple product, which includes segregation, and were compared with the route's top over the guest in the perfect crystal. The median of three of our higher-energy boundaries stood for a polycrystal. Each was taken in its easiest direction, though a real polycrystal needs the harder ones too."}, {"for": ["Co (fcc)", "Ni (fcc)"], "about": "Each activation energy counts from the lowest state in its own cell, so a boundary that binds the mover can have a higher one than the crystal and still carry more. H, B, C, N and O were made to travel only as interstitials. This sort missed its lab check, of activation energies in metals. Differences between guests in one metal were off by 0.41 eV, or 148% of their measured size. Differences between metals' self-diffusion were off by 0.50 eV, or 54% of their measured size. Most guests' measurements are of the triple product, which includes segregation, and were compared with the route's top over the guest in the perfect crystal. The median of three of our higher-energy boundaries stood for a polycrystal. Each was taken in its easiest direction, though a real polycrystal needs the harder ones too."}], "members": [{"member": "Al (fcc)", "r²SCAN": -0.72, "PBEsol": -0.81, "RPBE": -0.68}, {"member": "Co (fcc)"}, {"member": "Ni (fcc)"}, {"member": "Cu (fcc)", "r²SCAN": -0.87, "PBEsol": -1.05, "RPBE": -0.77}, {"member": "Mo (bcc)", "r²SCAN": -2.21, "PBEsol": -2.24, "RPBE": -1.98}, {"member": "Rh (fcc)", "r²SCAN": -0.71, "PBEsol": -0.98, "RPBE": -0.59}, {"member": "W (bcc)", "r²SCAN": -2.36, "PBEsol": -2.57, "RPBE": -2.33}, {"member": "Ir (fcc)", "r²SCAN": -0.52, "PBEsol": -0.81, "RPBE": -0.56}]}, {"quantity": "activation energy of that mover's dilute flux in the easiest direction less the perfect crystal's, in eV (with the segregation energy counted)", "methods_and_checks": [{"for": ["Al (fcc)", "Cu (fcc)", "Mo (bcc)", "Rh (fcc)", "W (bcc)", "Ir (fcc)"], "about": "r²SCAN forms and saddles in the DFT code, from a learned potential's search, with the other methods as single points on those structures, scaled to their own lattices. They're at 0 K, with one defect in a small periodic cell. Each activation energy counts from the lowest state in its own cell, so a boundary that binds the mover can have a higher one than the crystal and still carry more. H, B, C, N and O were made to travel only as interstitials. This sort missed its lab check, of activation energies in metals. Differences between guests in one metal were off by 0.41 eV, or 148% of their measured size. Differences between metals' self-diffusion were off by 0.50 eV, or 54% of their measured size. Most guests' measurements are of the triple product, which includes segregation, and were compared with the route's top over the guest in the perfect crystal. The median of three of our higher-energy boundaries stood for a polycrystal. Each was taken in its easiest direction, though a real polycrystal needs the harder ones too."}, {"for": ["Co (fcc)", "Ni (fcc)"], "about": "Each activation energy counts from the lowest state in its own cell, so a boundary that binds the mover can have a higher one than the crystal and still carry more. H, B, C, N and O were made to travel only as interstitials. This sort missed its lab check, of activation energies in metals. Differences between guests in one metal were off by 0.41 eV, or 148% of their measured size. Differences between metals' self-diffusion were off by 0.50 eV, or 54% of their measured size. Most guests' measurements are of the triple product, which includes segregation, and were compared with the route's top over the guest in the perfect crystal. The median of three of our higher-energy boundaries stood for a polycrystal. Each was taken in its easiest direction, though a real polycrystal needs the harder ones too."}], "members": [{"member": "Al (fcc)", "r²SCAN": -1.29, "PBEsol": -1.22, "RPBE": -1.11}, {"member": "Co (fcc)"}, {"member": "Ni (fcc)"}, {"member": "Cu (fcc)", "r²SCAN": -1.64, "PBEsol": -1.75, "RPBE": -1.42}, {"member": "Mo (bcc)", "r²SCAN": -3.82, "PBEsol": -3.7, "RPBE": -3.54}, {"member": "Rh (fcc)", "r²SCAN": -2.5, "PBEsol": -2.74, "RPBE": -2.33}, {"member": "W (bcc)", "r²SCAN": -5.2, "PBEsol": -5.11, "RPBE": -4.9}, {"member": "Ir (fcc)", "r²SCAN": -2.88, "PBEsol": -3.07, "RPBE": -2.71}]}]}